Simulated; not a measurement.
{"series": "Wet etching by H₂O₂ with F⁻, as an oxidant, with 3 further water molecules: Si–H, with SiH₃ or GeH₃ on the centre", "what_changes": "the number of GeH₃ groups on the centre", "about": "These values are gathered from the members' own records, and the series may have further members that aren't given here. A pair of members is compared in the methods that have both. The methods disagree on it if two put it in opposite orders, each by more than any stated margin, and it's otherwise too close to tell if one is within that margin. Signs are counted likewise. A percentage is null where the mean size is within the margin. Agreement between methods doesn't show that they're right.", "quantities": [{"quantity": "the free-energy barrier at 25 °C, in kJ/mol, as the largest rise from the separate reactants, their complex or an intermediate", "methods_and_checks": ["Each cluster is a free molecule, whose name gives the bond that breaks after a dash, or as atoms 1 and 2 of its SMILES, and one step's rate isn't a film's etch rate. The functionals' values are def2-TZVPD single points by PySCF 2.15.1, in SMD water unless another continuum is named, on B3LYP-D4's structures, which a learned potential proposed, and with B3LYP-D4's vibrations. Any CCSD(T) is Psi4 1.11's DLPNO, with MP2's correction to the basis limit and ωB97M-V's solvation. The separate reactants are the cluster alone, and the etchant with its waters, each at 1 mol/L but for water, which is pure. Every method's barrier is along the path whose top is the lowest found by ωB97M-V, though it may start from a minimum beside that path, and every method's highest free energy is on that same path, which needn't be the lowest by the other methods. These calculations missed their check against measurements. ωB97M-V's barriers are 13 kJ/mol (17%) off on average for molecules in water, and order 49 of 53 clearly different pairs rightly, but its differences are about as far off as the measured ones are large. Against films' etch rates it's 27 kJ/mol (30%) off for Si, Ge and their compounds, and 44 (54%) too low for metals' oxides. It orders only 24 of 35 clear pairs of films rightly, and wrongly makes nitride faster than silica in dilute HF, and Ge slower than Si in H₂O₂.", "In our oxidations by peroxides, ωB97M-V is on average 14 kJ/mol (about 12% of the barrier) above CCSD(T) at 100 highest saddles whose O–O is over 1.7 Å, by up to 49, but on average level with it at 292 shorter ones. So a barrier with a long O–O is probably too high, and its choice between two mechanisms with unlike O–O lengths is unreliable.", "The products' complex is the lowest oxidised form that was found, which may lie further steps beyond the last saddle.", "The etchant's parts start together, and the cost of bringing them together from a dilute bath is left out."], "members": [{"member": "Si(SiH₃)₃–H", "note": "Oxidation in several steps. Its zero leaves out the coming together of F⁻ and H₂O₂ from a dilute bath, whose free energy is −6 kJ/mol by ωB97M-V at 1 mol/L, from three waters round each.", "ωB97M-V": 144.3, "PBE0-D3(BJ)": 129.0, "r²SCAN-D4": 97.1, "LC-ωPBE-D3(BJ)": 171.6, "ωB97M-V in C-PCM": 139.8}, {"member": "Si(GeH₃)₃–H", "note": "Oxidation in several steps. Its zero leaves out the coming together of F⁻ and H₂O₂ from a dilute bath, whose free energy is −6 kJ/mol by ωB97M-V at 1 mol/L, from three waters round each.", "ωB97M-V": 149.5, "PBE0-D3(BJ)": 133.6, "r²SCAN-D4": 99.8, "LC-ωPBE-D3(BJ)": 177.7, "ωB97M-V in C-PCM": 141.6}], "agreement": {"margin": 4.0, "all methods": {"on_each_member's_sign": {"agree": 2, "disagree": 0}, "on_each_pair's_order": {"agree": 0, "disagree": 0, "too_close_to_tell": 1}}, "PBE0-D3(BJ) against ωB97M-V": {"on_each_member's_sign": {"agree": 2, "disagree": 0}, "on_each_pair's_order": {"agree": 1, "disagree": 0}, "mean_difference": -15.6, "mean_absolute_difference_as_percent_of_the_mean_size": 10.6, "mean_absolute_difference_in_changes_between_members_as_percent_of_their_mean_size": 11.5}, "r²SCAN-D4 against ωB97M-V": {"on_each_member's_sign": {"agree": 2, "disagree": 0}, "on_each_pair's_order": {"agree": 0, "disagree": 0, "too_close_to_tell": 1}, "mean_difference": -48.5, "mean_absolute_difference_as_percent_of_the_mean_size": 33.0, "mean_absolute_difference_in_changes_between_members_as_percent_of_their_mean_size": 48.1}, "LC-ωPBE-D3(BJ) against ωB97M-V": {"on_each_member's_sign": {"agree": 2, "disagree": 0}, "on_each_pair's_order": {"agree": 1, "disagree": 0}, "mean_difference": 27.7, "mean_absolute_difference_as_percent_of_the_mean_size": 18.9, "mean_absolute_difference_in_changes_between_members_as_percent_of_their_mean_size": 17.3}, "ωB97M-V in C-PCM against ωB97M-V": {"on_each_member's_sign": {"agree": 2, "disagree": 0}, "on_each_pair's_order": {"agree": 0, "disagree": 0, "too_close_to_tell": 1}, "mean_difference": -6.2, "mean_absolute_difference_as_percent_of_the_mean_size": 4.2, "mean_absolute_difference_in_changes_between_members_as_percent_of_their_mean_size": 65.4}}}, {"quantity": "the path's highest free energy above the separate reactants at 25 °C, in kJ/mol", "methods_and_checks": ["Each cluster is a free molecule, whose name gives the bond that breaks after a dash, or as atoms 1 and 2 of its SMILES, and one step's rate isn't a film's etch rate. The functionals' values are def2-TZVPD single points by PySCF 2.15.1, in SMD water unless another continuum is named, on B3LYP-D4's structures, which a learned potential proposed, and with B3LYP-D4's vibrations. Any CCSD(T) is Psi4 1.11's DLPNO, with MP2's correction to the basis limit and ωB97M-V's solvation. The separate reactants are the cluster alone, and the etchant with its waters, each at 1 mol/L but for water, which is pure. Every method's barrier is along the path whose top is the lowest found by ωB97M-V, though it may start from a minimum beside that path, and every method's highest free energy is on that same path, which needn't be the lowest by the other methods. These calculations missed their check against measurements. ωB97M-V's barriers are 13 kJ/mol (17%) off on average for molecules in water, and order 49 of 53 clearly different pairs rightly, but its differences are about as far off as the measured ones are large. Against films' etch rates it's 27 kJ/mol (30%) off for Si, Ge and their compounds, and 44 (54%) too low for metals' oxides. It orders only 24 of 35 clear pairs of films rightly, and wrongly makes nitride faster than silica in dilute HF, and Ge slower than Si in H₂O₂.", "In our oxidations by peroxides, ωB97M-V is on average 14 kJ/mol (about 12% of the barrier) above CCSD(T) at 100 highest saddles whose O–O is over 1.7 Å, by up to 49, but on average level with it at 292 shorter ones. So a barrier with a long O–O is probably too high, and its choice between two mechanisms with unlike O–O lengths is unreliable.", "The products' complex is the lowest oxidised form that was found, which may lie further steps beyond the last saddle.", "The etchant's parts start together, and the cost of bringing them together from a dilute bath is left out."], "members": [{"member": "Si(SiH₃)₃–H", "ωB97M-V": 144.3, "PBE0-D3(BJ)": 129.0, "r²SCAN-D4": 97.1, "LC-ωPBE-D3(BJ)": 171.6, "ωB97M-V in C-PCM": 139.8}, {"member": "Si(GeH₃)₃–H", "ωB97M-V": 149.5, "PBE0-D3(BJ)": 133.6, "r²SCAN-D4": 99.8, "LC-ωPBE-D3(BJ)": 177.7, "ωB97M-V in C-PCM": 141.6}], "agreement": {"margin": 4.0, "all methods": {"on_each_member's_sign": {"agree": 2, "disagree": 0}, "on_each_pair's_order": {"agree": 0, "disagree": 0, "too_close_to_tell": 1}}, "PBE0-D3(BJ) against ωB97M-V": {"on_each_member's_sign": {"agree": 2, "disagree": 0}, "on_each_pair's_order": {"agree": 1, "disagree": 0}, "mean_difference": -15.6, "mean_absolute_difference_as_percent_of_the_mean_size": 10.6, "mean_absolute_difference_in_changes_between_members_as_percent_of_their_mean_size": 11.5}, "r²SCAN-D4 against ωB97M-V": {"on_each_member's_sign": {"agree": 2, "disagree": 0}, "on_each_pair's_order": {"agree": 0, "disagree": 0, "too_close_to_tell": 1}, "mean_difference": -48.5, "mean_absolute_difference_as_percent_of_the_mean_size": 33.0, "mean_absolute_difference_in_changes_between_members_as_percent_of_their_mean_size": 48.1}, "LC-ωPBE-D3(BJ) against ωB97M-V": {"on_each_member's_sign": {"agree": 2, "disagree": 0}, "on_each_pair's_order": {"agree": 1, "disagree": 0}, "mean_difference": 27.7, "mean_absolute_difference_as_percent_of_the_mean_size": 18.9, "mean_absolute_difference_in_changes_between_members_as_percent_of_their_mean_size": 17.3}, "ωB97M-V in C-PCM against ωB97M-V": {"on_each_member's_sign": {"agree": 2, "disagree": 0}, "on_each_pair's_order": {"agree": 0, "disagree": 0, "too_close_to_tell": 1}, "mean_difference": -6.2, "mean_absolute_difference_as_percent_of_the_mean_size": 4.2, "mean_absolute_difference_in_changes_between_members_as_percent_of_their_mean_size": 65.4}}}]}